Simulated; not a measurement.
{"capacitor": "A film of polar (Pca2₁) HfO₂ (001), 8 cation planes thick, at the polar bulk's lattice, between Si-ended NiSi₂(001) electrodes", "model": "It's a periodic stack at 0 K, which starts as one domain with abrupt, coherent interfaces, though the search may move their outermost anions. One slab of the electrode joins the film's top to the next image's bottom, which shorts the capacitor. The cell's area is 26.2 Å², each plane has 2 of the film's cations, and the electrodes are strained onto it. Unless a change is named, the film starts stoichiometric, with each face ending in half of a plane of O, one for each outermost cation. Polarisation is counted from the cubic fluorite's, with every O kept between its two planes of cations.", "method": "Plane-wave PAW DFT in VASP 6.6.1 at 520 eV, with 6 irreducible k-points, Gaussian smearing of 0.15 eV and no spin. For each face the learned potential PET-MAD proposed structures, from a basin-hopping search of the registry and the outermost atoms' places, at one orientation of the electrode. Where it found several low ones, they were ranked by three DFT steps each, in a film of 6 cation planes whose middle was held as in the bulk. The whole stack's atoms and its third cell vector were then relaxed in r²SCAN+rVV10, with PET-MAD proposing the steps. Every other method is a single point on that structure. A barrier is the distance from the Fermi level to the film's band edge, extrapolated to its outermost cations along the straight line of the electrostatic potential at its middle's atoms, whose slope is the field. In a polar (001) fluorite that line is fitted with a tail from each face, which falls to 31% a plane, so its field is the one that the middle would have without the faces' distortions. r²SCAN+rVV10's edges are those of a crystal that repeats the film's middle, on a Γ-centred mesh and without spin–orbit coupling. Each other method's edges are those, moved by its difference from r²SCAN+rVV10 in the bulk. r²SCAN+rVV10, PBEsol, LDA and RPBE, whose gaps are too small, are each self-consistent in the whole stack. The values with HSE06's edges keep r²SCAN+rVV10's potential and Fermi level in the stack. Here HSE06 is also self-consistent in the whole stack, electrode included, on a coarser mesh of 2 irreducible k-points. Its difference from r²SCAN+rVV10 on that mesh is added to r²SCAN+rVV10's values on the usual one. A hybrid isn't reliable in metals, so neither HSE06 value is a reference for the other. As a second code, Quantum ESPRESSO 7.5 repeats PBEsol on the same structure and k-points, with PseudoDojo's norm-conserving pseudopotentials at 84 Ry.", "known_errors": "These ideal interfaces miss our marks against measured ones, which are rough, oxidised and full of defects. Our 52 barriers with HSE06's edges are a mean of 0.6 eV (28%) off, counting three that we couldn't calculate as wholly wrong, and their changes between electrodes 0.47 eV (94%), with 71% of signs right. In GaN the Fermi level always came out too near the valence band, by up to 1.2 eV. In our own tests, HSE06 in the whole stack differed from its edges alone by a mean of 0.15 eV, and by up to 0.7 (25%). An electrode twice as thick moved two stacks' barriers by up to 0.07 eV (3%), and Quantum ESPRESSO matched VASP's PBEsol barriers to a mean of 0.01 eV (under 1%). Faces of nearly the same energy can have very different barriers, and the search can miss a lower one. Between HfO₂, Hf₀.₅Zr₀.₅O₂ and ZrO₂ on one electrode, beyond the usual shift between those films, 30% of the barriers differed by over 0.25 eV (14% of their mean), and the worst by 2.5 eV, which can reverse the change on switching. So such a difference may come from the face that was found, and not from the film or electrode.", "numerical_checks": "The relaxation took 5 DFT points, and left a largest force of 0.016 eV/Å. With the faces' tails fitted, r²SCAN+rVV10's voltage across the film, as the top's barrier less the bottom's, is -0.21 V, where a plain line gives -0.30. A single point with spin ended with no moment over 0.05 µB. A finer k-mesh moves PBEsol's barriers by up to 0.048 eV (1.1% of its gap), and the voltage across the film from -0.091 to -0.139 V (by 53%).", "doubts": ["The electrode is strained by up to 6.7%."], "the_film's_bulk": {"lattice": "stress-free", "atoms_in_its_cell": 12, "that_cell's_r²SCAN+rVV10_edges_A": [5.221, 5.012, 5.035], "angles_deg": [90.0, 90.0, 90.0], "gaps_eV": {"r²SCAN+rVV10": 4.95, "PBEsol": 4.36, "LDA": 4.28, "RPBE": 4.54, "TASK": 5.82, "HSE06": 6.12}, "the_polar_phase's_r²SCAN+rVV10_polarisation_across_the_film_uC_per_cm2": 54.8, "its_PBEsol_optical_permittivity": 5.0}, "the_electrodes": {"crystal": "fluorite-type NiSi₂", "face": "Si-ended NiSi₂(001)", "r²SCAN+rVV10_bulk_a_b_c_A": [5.373, 5.373, 5.373], "principal_strains_to_fit_the_film_percent": [-2.8, -6.7], "atomic_planes": 7, "atoms_in_its_first_plane": {"Si": 4}}, "outcome_polarised_upwards": "It stays polar, with 97% of the bulk's polarisation across its middle.", "barriers_at_the_bottom_and_top_eV": {"HSE06's edges on r²SCAN+rVV10's line-up": {"for_electrons": [2.22, 2.01], "for_holes": [3.89, 4.1]}, "r²SCAN+rVV10": {"for_electrons": [1.8, 1.59], "for_holes": [3.14, 3.35]}, "PBEsol": {"for_electrons": [1.49, 1.4], "for_holes": [2.86, 2.95]}, "LDA": {"for_electrons": [1.4, 1.34], "for_holes": [2.86, 2.93]}, "RPBE": {"for_electrons": [1.65, 1.53], "for_holes": [2.88, 3.01]}, "HSE06 in the whole stack": {"for_electrons": [2.23, 1.92], "for_holes": [3.88, 4.19]}, "PBEsol in Quantum ESPRESSO": {"for_electrons": [1.53, 1.43], "for_holes": [2.85, 2.96]}}, "upward_field_in_the_film_MV_per_cm": {"r²SCAN+rVV10": -1.2, "PBEsol": -0.5, "LDA": -0.4, "RPBE": -0.7, "HSE06 in the whole stack": -1.8, "PBEsol in Quantum ESPRESSO": -0.6}, "barriers_on_the_coarser_mesh_eV": {"r²SCAN+rVV10": {"for_electrons": [1.86, 1.58], "for_holes": [3.08, 3.35]}, "HSE06": {"for_electrons": [2.29, 1.92], "for_holes": [3.81, 4.19]}}, "notes_on_the_results": {"doubts": ["In this stack, the bottom electrode's plane 1, counted from the film, rearranged, with atoms 0.6 Å (rms) from its crystal's sites."]}, "run_times": ["search for an interface's structure with the learned potential PET-MAD, 2 runs (46 atoms): 194 to 267 s each on 32 vCPUs (AMD EPYC, Intel Xeon).", "first relaxation of a capacitor with the learned potential PET-MAD, 4 runs (58 to 70 atoms): 19 to 24 s each on 8 vCPUs (AMD EPYC, Intel Xeon).", "PBEsol single points of a capacitor, and of a crystal that repeats its film's middle, in Quantum ESPRESSO (70 atoms): 951 s on 32 vCPUs (AMD EPYC)."]}